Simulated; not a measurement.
{"series": "Thermal ALD on Pt(111) with O3 and then H2", "what_changes": "the metal's precursor", "about": "These values are gathered from the members' own records, and the series may have further members that aren't given here. A pair of members is compared in the methods that have both. The methods disagree on it if two put it in opposite orders, each by more than any stated margin, and it's otherwise too close to tell if one is within that margin. Signs are counted likewise. A percentage is null where the mean size is within the margin. Agreement between methods doesn't show that they're right.", "quantities": [{"quantity": "the lowest temperature at which the film grows, limited or not, in K", "methods_and_checks": ["Our own mean-field simulations of thermal ALD on one face of the film, every 25 °C from 50 to 650 °C, with rate constants from plane-wave DFT: rev-vdW-DF2's structures and vibrations, and each functional's single points. Doses are 10 Pa of the precursor for 2 s and 100 Pa of each co-reactant for 10 s. optB88-vdW is close kin to rev-vdW-DF2, and RPBE has no dispersion, which can give a molecule a false barrier to landing. The model has only the film's own surface and buries free carbon only where a quantity says so, so it can miss the decomposition that ends a real window. It assumes that by-products never return, so that an uphill cycle can run, that a dose of Si or B limits itself, and that just one layer of a compound film can react in a cycle, and mixes freely. It also assumes that H and a co-reactant's own species don't crowd the precursor's, though in DFT's layers they do. Many windows rest on that, so a note gives rev-vdW-DF2's value with shared crowding where it differs. Each cycle has its own list of steps, whose choice can change a carbon-bearing precursor's growth hundreds of times, and decide whether there is any. A full layer can jam, since a step's products need their whole size in it, which can give a false lack of growth. Growth can be very sensitive to those sizes: making one residue 7% smaller cut one cycle's a hundredfold, and giving fragments that differ only in H their own sizes, in place of one, moved some onsets by over 200 K, in several functionals alike. Growth counts as the film's where it's near its composition, the precursor doesn't go on depositing with its residues, and no one foreign solid stays favoured, with over one atom a nm² of its foreign elements on the face, through all the doses (in unlimited growth, the precursor's) of the last cycle, or of most of the last ones where they swing. One usually is after some dose, so a real film may be impure. Growth doesn't count as self-limited where a longer dose of the precursor, or of a co-reactant with Al or Zn, was found to raise the deposit steeply, to several layers. All four functionals put every checked deposition from a halide, a carbonyl or RuO4 too far uphill, by about half of its enthalpy's mean size, so a lack of growth, or etching, may be false even where they agree. This model missed our pass mark against published processes (70% of each outcome right, and temperatures within 50 K, better than guessing their median and 75% in order). So did an earlier version, whose cases guided its changes. It ran at its own doses, on flat faces, and is fitted to no case, but wasn't built blind to any. Growth counted, self-limited or not, at any temperature that the paper tried, unless one foreign solid stayed favoured. The figures are rev-vdW-DF2's. Its new cases are too few for a pass. Of 6 processes that grew the metal, it grew it in 3, but all of those are just old cases with one more dose. In 6 that grew an oxide or a nitride, it grew no metal, but nothing else either. For 7 precursors, its temperatures of decomposition were a mean 219 K from the published ones (42% of the absolute temperature; +162 K with its sign), or 120 K (23%; +40 K) if their carbon can become graphite, against 85 K for guessing their median. Many of the published ones are only upper bounds, and one is disputed. On the old cases, which are no test of the changes, it grew the metal in 19 of the 24 that did (RPBE in 4, and rev-vdW-DF2 in 2 if every adsorbate crowds every other), and wrongly in 3 of the 11 that didn't. It was off by 78 K (16%; +58 K) in 18 lowest reported temperatures of growth, against 47 K for guessing, and by 267 K (50%; +255 K) in 8 of decomposition, or 126 K (24%; +37 K) with graphite, against 86 K. Temperatures outside 50 to 650 °C count as those ends, and without graphite 9 of the 15 precursors didn't decompose below 650 °C. Most of the processes that grew the metal burn the ligands of Ru, Rh or Ir, and none confirms the model's growth from a chloride, or of a silicide or an aluminide. The model also missed our pass mark on published processes for Co, Cu, Ni, Pt, W and four nitrides, with no silicide or aluminide among them. They were listed beforehand, but the model was then changed after runs on closely related cycles, and a few weren't calculated. In rev-vdW-DF2 it grew the metal in 13 of 15 that did (7 if every adsorbate crowds every other, and 4 in RPBE), though two of those were only a Cu precursor's own decomposition. The count stayed at 13 until more of nitrogen's steps were added, which made it 14, but that came after these results had been seen, so the gain is no test. It grew the metal in just 2 of 12 more that had been set aside as poorer tests. It grew a conducting nitride in 2 of 10 that did, and only from 450 °C. Of 28 that gave an oxide, another nitride or nothing, it wrongly grew the conductor in 11 (4 with that crowding), and nothing in 14. With O₂ or O₃ as the only co-reactant, all 12 processes of Co, Cu, Ni and W really gave oxides, but it gave the metal in 7. It was off by a mean 122 K (23% of the absolute temperature; +89 K with its sign) in 11 lowest reported temperatures of growth, most of all on the nitrides, against 79 K for guessing their median. In 11 temperatures of decomposition, many only bounds and none on Cu or Ni, it was off by 264 K (51%; +264 K), or 135 K (26%; +84 K) with graphite, against 66 K. Those figures count as 650 °C the 2 that didn't grow below that, and the 7 that didn't decompose (1 with graphite)."], "members": [{"member": "Pt(CH2CHCH2)2", "note": "Perhaps lower in RPBE. The cycles already deposit from 323 K in rev-vdW-DF2 (solid C), 348 K in r²SCAN+rVV10 (solid C) and 323 K in optB88-vdW (solid C), and only the favouring of that solid keeps this from counting. How much of it would form wasn't calculated. At 300 °C rev-vdW-DF2 favours solid C after Pt(CH2CHCH2)2, by 1.39 eV an atom; and PtO2 after O3, by 0.67 eV an atom. The model keeps such atoms on top, for another dose to remove, so a real film may be less pure, or that solid. As the precursor lands, a ligand already lets go of much of its hold on the metal, so its binding includes that, and its first barriers aren't those of the whole molecule. Whether a search finds such a form is partly chance, and can make similar precursors' binding differ by over 2 eV. The precursor's carbon has no sink in the model's main runs, so any that stays shuts the face, and limits the growth by assumption. A lack of deposition by the precursor alone, or a window's upper end, is therefore no sign that it's stable. In the other limit, if its carbon can also become graphite with no barrier, which may be too easy, the precursor alone first goes on depositing at 50 °C in rev-vdW-DF2. Only bare C atoms and chains become graphite, so any other fragments can jam the face, and delay that by over 100 K. PtO2 leaves as fast as its vapour pressure in the model allows at 425 to 650 °C in rev-vdW-DF2; 625 to 650 °C in r²SCAN+rVV10; 450 to 650 °C in optB88-vdW; 75 to 300 °C in RPBE. That rate is an upper bound, and the pressure can be several powers of ten off, so any etching, onset or end of growth there is unsure. Growth counts as self-limited at 250 to 325 °C in rev-vdW-DF2; 300 to 400 °C in r²SCAN+rVV10; 275 °C in optB88-vdW, though it's unlimited at a lower temperature. Only thresholds tell the two apart, so it may still rise in step with the dose. At 225 °C in optB88-vdW the cycles don't settle, but swing, and their mean is given. Such swings need the model's uniform layer, and may not be real. Up to 400 °C the film is etched as PtO2 in only some functionals (125 to 400 °C in RPBE), so that may be their error. At 125 °C that gas's vapour pressure is about 1e-23 Pa in rev-vdW-DF2, 1e-33 Pa in r²SCAN+rVV10, 1e-24 Pa in optB88-vdW and 1e-4 Pa in RPBE.", "rev-vdW-DF2": 548.0, "r²SCAN+rVV10": 573.0, "optB88-vdW": 548.0, "RPBE": 323.0}, {"member": "Pt(CH3)2(CO)2", "note": "None up to 923 K in RPBE. Perhaps lower in rev-vdW-DF2, r²SCAN+rVV10 and optB88-vdW. The cycles already deposit from 323 K in RPBE (solid C), and only the favouring of that solid keeps this from counting. How much of it would form wasn't calculated. At 100 °C rev-vdW-DF2 favours solid C after Pt(CH3)2(CO)2, by 1.50 eV an atom; and PtO2 after O3, by 0.88 eV an atom. The model keeps such atoms on top, for another dose to remove, so a real film may be less pure, or that solid. The precursor's carbon has no sink in the model's main runs, so any that stays shuts the face, and limits the growth by assumption. A lack of deposition by the precursor alone, or a window's upper end, is therefore no sign that it's stable. In the other limit, if its carbon can also become graphite with no barrier, which may be too easy, the precursor alone first goes on depositing at 125 °C in rev-vdW-DF2. Only bare C atoms and chains become graphite, so any other fragments can jam the face, and delay that by over 100 K. PtO2 leaves as fast as its vapour pressure in the model allows at 425 to 650 °C in rev-vdW-DF2; 625 to 650 °C in r²SCAN+rVV10; 450 to 650 °C in optB88-vdW; 75 to 300 °C in RPBE. That rate is an upper bound, and the pressure can be several powers of ten off, so any etching, onset or end of growth there is unsure. Growth counts as self-limited at 175 °C in r²SCAN+rVV10, though it's unlimited at a lower temperature. Only thresholds tell the two apart, so it may still rise in step with the dose. Up to 400 °C the film is etched as PtO2 in only some functionals (125 to 400 °C in RPBE), so that may be their error. At 125 °C that gas's vapour pressure is about 1e-23 Pa in rev-vdW-DF2, 1e-33 Pa in r²SCAN+rVV10, 1e-24 Pa in optB88-vdW and 1e-4 Pa in RPBE. Near or below the simulated amounts of O*, DFT's layers rebuild the face or react, so their saturation is unsure, and a real face may go on reacting.", "rev-vdW-DF2": 323.0, "r²SCAN+rVV10": 323.0, "optB88-vdW": 323.0}, {"member": "Pt(CH3)2(cod)", "note": "None up to 923 K in RPBE. At 300 °C rev-vdW-DF2 favours solid C after Pt(CH3)2(cod), by 1.09 eV an atom; and PtO2 after O3, by 0.67 eV an atom. The model keeps such atoms on top, for another dose to remove, so a real film may be less pure, or that solid. As the precursor lands, a ligand already lets go of much of its hold on the metal, so its binding includes that, and its first barriers aren't those of the whole molecule. Whether a search finds such a form is partly chance, and can make similar precursors' binding differ by over 2 eV. The precursor's carbon has no sink in the model's main runs, so any that stays shuts the face, and limits the growth by assumption. A lack of deposition by the precursor alone, or a window's upper end, is therefore no sign that it's stable. In the other limit, if its carbon can also become graphite with no barrier, which may be too easy, the precursor alone first goes on depositing at 450 °C in rev-vdW-DF2. Only bare C atoms and chains become graphite, so any other fragments can jam the face, and delay that by over 100 K. PtO2 leaves as fast as its vapour pressure in the model allows at 425 to 650 °C in rev-vdW-DF2; 625 to 650 °C in r²SCAN+rVV10; 450 to 650 °C in optB88-vdW; 75 to 300 °C in RPBE. That rate is an upper bound, and the pressure can be several powers of ten off, so any etching, onset or end of growth there is unsure. Up to 400 °C the film is etched as PtO2 in only some functionals (100 to 400 °C in RPBE), so that may be their error. At 100 °C that gas's vapour pressure is about 1e-25 Pa in rev-vdW-DF2, 1e-36 Pa in r²SCAN+rVV10, 1e-27 Pa in optB88-vdW and 1e-5 Pa in RPBE.", "rev-vdW-DF2": 448.0, "r²SCAN+rVV10": 423.0, "optB88-vdW": 448.0}, {"member": "Pt(CH3)3Cp", "note": "None up to 923 K in RPBE. With shared crowding, 373 K. The cycles already deposit from 373 K in optB88-vdW (solid C), and only the favouring of that solid keeps this from counting. How much of it would form wasn't calculated. At 250 °C rev-vdW-DF2 favours solid C after Pt(CH3)3Cp, by 0.96 eV an atom; and PtO2 after O3, by 0.72 eV an atom. The model keeps such atoms on top, for another dose to remove, so a real film may be less pure, or that solid. As the precursor lands, a ligand already lets go of much of its hold on the metal, so its binding includes that, and its first barriers aren't those of the whole molecule. Whether a search finds such a form is partly chance, and can make similar precursors' binding differ by over 2 eV. The precursor's carbon has no sink in the model's main runs, so any that stays shuts the face, and limits the growth by assumption. A lack of deposition by the precursor alone, or a window's upper end, is therefore no sign that it's stable. In the other limit, if its carbon can also become graphite with no barrier, which may be too easy, the precursor alone first goes on depositing at 425 °C in rev-vdW-DF2. Only bare C atoms and chains become graphite, so any other fragments can jam the face, and delay that by over 100 K. PtO2 leaves as fast as its vapour pressure in the model allows at 425 to 650 °C in rev-vdW-DF2; 625 to 650 °C in r²SCAN+rVV10; 450 to 650 °C in optB88-vdW; 75 to 300 °C in RPBE. That rate is an upper bound, and the pressure can be several powers of ten off, so any etching, onset or end of growth there is unsure. Up to 400 °C the film is etched as PtO2 in only some functionals (100 to 400 °C in RPBE), so that may be their error. At 100 °C that gas's vapour pressure is about 1e-25 Pa in rev-vdW-DF2, 1e-36 Pa in r²SCAN+rVV10, 1e-27 Pa in optB88-vdW and 1e-5 Pa in RPBE.", "rev-vdW-DF2": 348.0, "r²SCAN+rVV10": 348.0, "optB88-vdW": 398.0}, {"member": "Pt(MeCp)(CH3)3", "note": "None up to 923 K in RPBE. Perhaps lower in rev-vdW-DF2. At 225 °C rev-vdW-DF2 favours solid C after Pt(MeCp)(CH3)3, by 1.00 eV an atom; and PtO2 after O3, by 0.75 eV an atom. The model keeps such atoms on top, for another dose to remove, so a real film may be less pure, or that solid. The precursor's carbon has no sink in the model's main runs, so any that stays shuts the face, and limits the growth by assumption. A lack of deposition by the precursor alone, or a window's upper end, is therefore no sign that it's stable. In the other limit, if its carbon can also become graphite with no barrier, which may be too easy, the precursor alone first goes on depositing at 425 °C in rev-vdW-DF2. Only bare C atoms and chains become graphite, so any other fragments can jam the face, and delay that by over 100 K. PtO2 leaves as fast as its vapour pressure in the model allows at 425 to 650 °C in rev-vdW-DF2; 625 to 650 °C in r²SCAN+rVV10; 450 to 650 °C in optB88-vdW; 75 to 300 °C in RPBE. That rate is an upper bound, and the pressure can be several powers of ten off, so any etching, onset or end of growth there is unsure. Up to 400 °C the film is etched as PtO2 in only some functionals (100 to 400 °C in RPBE), so that may be their error. At 100 °C that gas's vapour pressure is about 1e-25 Pa in rev-vdW-DF2, 1e-36 Pa in r²SCAN+rVV10, 1e-27 Pa in optB88-vdW and 1e-5 Pa in RPBE.", "rev-vdW-DF2": 323.0, "r²SCAN+rVV10": 348.0, "optB88-vdW": 348.0}, {"member": "Pt(PF3)4", "note": "None up to 923 K in RPBE. Perhaps lower in rev-vdW-DF2, r²SCAN+rVV10 and optB88-vdW. At 50 °C rev-vdW-DF2 favours solid PtO2 after O3, by 0.94 eV an atom. The model keeps such atoms on top, for another dose to remove, so a real film may be less pure, or that solid. PtO2 leaves as fast as its vapour pressure in the model allows at 425 to 650 °C in rev-vdW-DF2; 625 to 650 °C in r²SCAN+rVV10; 450 to 650 °C in optB88-vdW; 75 to 300 °C in RPBE. That rate is an upper bound, and the pressure can be several powers of ten off, so any etching, onset or end of growth there is unsure. Up to 400 °C the film is etched as PtO2 in only some functionals (100 to 400 °C in RPBE), so that may be their error. At 100 °C that gas's vapour pressure is about 1e-25 Pa in rev-vdW-DF2, 1e-36 Pa in r²SCAN+rVV10, 1e-27 Pa in optB88-vdW and 1e-5 Pa in RPBE. Near or below the simulated amounts of O*, DFT's layers rebuild the face or react, so their saturation is unsure, and a real face may go on reacting.", "rev-vdW-DF2": 323.0, "r²SCAN+rVV10": 323.0, "optB88-vdW": 323.0}, {"member": "Pt(acac)2", "note": "None up to 923 K in RPBE. Perhaps lower in rev-vdW-DF2 and r²SCAN+rVV10. The cycles already deposit from 323 K in optB88-vdW (solid C), and only the favouring of that solid keeps this from counting. How much of it would form wasn't calculated. At 225 °C rev-vdW-DF2 favours solid C after Pt(acac)2, by 0.98 eV an atom; and PtO2 after O3, by 0.75 eV an atom. The model keeps such atoms on top, for another dose to remove, so a real film may be less pure, or that solid. The precursor's carbon has no sink in the model's main runs, so any that stays shuts the face, and limits the growth by assumption. A lack of deposition by the precursor alone, or a window's upper end, is therefore no sign that it's stable. In the other limit, if its carbon can also become graphite with no barrier, which may be too easy, the precursor alone first goes on depositing at 175 °C in rev-vdW-DF2. Only bare C atoms and chains become graphite, so any other fragments can jam the face, and delay that by over 100 K. PtO2 leaves as fast as its vapour pressure in the model allows at 425 to 650 °C in rev-vdW-DF2; 625 to 650 °C in r²SCAN+rVV10; 450 to 650 °C in optB88-vdW; 75 to 300 °C in RPBE. That rate is an upper bound, and the pressure can be several powers of ten off, so any etching, onset or end of growth there is unsure. Up to 400 °C the film is etched as PtO2 in only some functionals (100 to 400 °C in RPBE), so that may be their error. At 100 °C that gas's vapour pressure is about 1e-25 Pa in rev-vdW-DF2, 1e-36 Pa in r²SCAN+rVV10, 1e-27 Pa in optB88-vdW and 1e-5 Pa in RPBE.", "rev-vdW-DF2": 323.0, "r²SCAN+rVV10": 323.0, "optB88-vdW": 348.0}], "agreement": {"all methods but RPBE": {"on_each_member's_sign": {"agree": 7, "disagree": 0}, "on_each_pair's_order": {"agree": 11, "disagree": 0, "too_close_to_tell": 10}}, "all methods": {"on_each_member's_sign": {"agree": 7, "disagree": 0}, "on_each_pair's_order": {"agree": 11, "disagree": 0, "too_close_to_tell": 10}}, "r²SCAN+rVV10 against rev-vdW-DF2": {"on_each_member's_sign": {"agree": 7, "disagree": 0}, "on_each_pair's_order": {"agree": 11, "disagree": 0, "too_close_to_tell": 10}, "mean_difference": 3.57, "mean_absolute_difference_as_percent_of_the_mean_size": 2.8, "mean_absolute_difference_in_changes_between_members_as_percent_of_their_mean_size": 21.1}, "optB88-vdW against rev-vdW-DF2": {"on_each_member's_sign": {"agree": 7, "disagree": 0}, "on_each_pair's_order": {"agree": 11, "disagree": 0, "too_close_to_tell": 10}, "mean_difference": 14.3, "mean_absolute_difference_as_percent_of_the_mean_size": 3.8, "mean_absolute_difference_in_changes_between_members_as_percent_of_their_mean_size": 23.7}}}, {"quantity": "the lowest temperature at which the precursor by itself goes on depositing its metal, or a carbide, nitride, oxide or phosphide of it, in K", "methods_and_checks": ["Our own mean-field simulations of thermal ALD on one face of the film, every 25 °C from 50 to 650 °C, with rate constants from plane-wave DFT: rev-vdW-DF2's structures and vibrations, and each functional's single points. Doses are 10 Pa of the precursor for 2 s and 100 Pa of each co-reactant for 10 s. optB88-vdW is close kin to rev-vdW-DF2, and RPBE has no dispersion, which can give a molecule a false barrier to landing. The model has only the film's own surface and buries free carbon only where a quantity says so, so it can miss the decomposition that ends a real window. It assumes that by-products never return, so that an uphill cycle can run, that a dose of Si or B limits itself, and that just one layer of a compound film can react in a cycle, and mixes freely. It also assumes that H and a co-reactant's own species don't crowd the precursor's, though in DFT's layers they do. Many windows rest on that, so a note gives rev-vdW-DF2's value with shared crowding where it differs. Each cycle has its own list of steps, whose choice can change a carbon-bearing precursor's growth hundreds of times, and decide whether there is any. A full layer can jam, since a step's products need their whole size in it, which can give a false lack of growth. Growth can be very sensitive to those sizes: making one residue 7% smaller cut one cycle's a hundredfold, and giving fragments that differ only in H their own sizes, in place of one, moved some onsets by over 200 K, in several functionals alike. Growth counts as the film's where it's near its composition, the precursor doesn't go on depositing with its residues, and no one foreign solid stays favoured, with over one atom a nm² of its foreign elements on the face, through all the doses (in unlimited growth, the precursor's) of the last cycle, or of most of the last ones where they swing. One usually is after some dose, so a real film may be impure. Growth doesn't count as self-limited where a longer dose of the precursor, or of a co-reactant with Al or Zn, was found to raise the deposit steeply, to several layers. All four functionals put every checked deposition from a halide, a carbonyl or RuO4 too far uphill, by about half of its enthalpy's mean size, so a lack of growth, or etching, may be false even where they agree. This model missed our pass mark against published processes (70% of each outcome right, and temperatures within 50 K, better than guessing their median and 75% in order). So did an earlier version, whose cases guided its changes. It ran at its own doses, on flat faces, and is fitted to no case, but wasn't built blind to any. Growth counted, self-limited or not, at any temperature that the paper tried, unless one foreign solid stayed favoured. The figures are rev-vdW-DF2's. Its new cases are too few for a pass. Of 6 processes that grew the metal, it grew it in 3, but all of those are just old cases with one more dose. In 6 that grew an oxide or a nitride, it grew no metal, but nothing else either. For 7 precursors, its temperatures of decomposition were a mean 219 K from the published ones (42% of the absolute temperature; +162 K with its sign), or 120 K (23%; +40 K) if their carbon can become graphite, against 85 K for guessing their median. Many of the published ones are only upper bounds, and one is disputed. On the old cases, which are no test of the changes, it grew the metal in 19 of the 24 that did (RPBE in 4, and rev-vdW-DF2 in 2 if every adsorbate crowds every other), and wrongly in 3 of the 11 that didn't. It was off by 78 K (16%; +58 K) in 18 lowest reported temperatures of growth, against 47 K for guessing, and by 267 K (50%; +255 K) in 8 of decomposition, or 126 K (24%; +37 K) with graphite, against 86 K. Temperatures outside 50 to 650 °C count as those ends, and without graphite 9 of the 15 precursors didn't decompose below 650 °C. Most of the processes that grew the metal burn the ligands of Ru, Rh or Ir, and none confirms the model's growth from a chloride, or of a silicide or an aluminide. The model also missed our pass mark on published processes for Co, Cu, Ni, Pt, W and four nitrides, with no silicide or aluminide among them. They were listed beforehand, but the model was then changed after runs on closely related cycles, and a few weren't calculated. In rev-vdW-DF2 it grew the metal in 13 of 15 that did (7 if every adsorbate crowds every other, and 4 in RPBE), though two of those were only a Cu precursor's own decomposition. The count stayed at 13 until more of nitrogen's steps were added, which made it 14, but that came after these results had been seen, so the gain is no test. It grew the metal in just 2 of 12 more that had been set aside as poorer tests. It grew a conducting nitride in 2 of 10 that did, and only from 450 °C. Of 28 that gave an oxide, another nitride or nothing, it wrongly grew the conductor in 11 (4 with that crowding), and nothing in 14. With O₂ or O₃ as the only co-reactant, all 12 processes of Co, Cu, Ni and W really gave oxides, but it gave the metal in 7. It was off by a mean 122 K (23% of the absolute temperature; +89 K with its sign) in 11 lowest reported temperatures of growth, most of all on the nitrides, against 79 K for guessing their median. In 11 temperatures of decomposition, many only bounds and none on Cu or Ni, it was off by 264 K (51%; +264 K), or 135 K (26%; +84 K) with graphite, against 66 K. Those figures count as 650 °C the 2 that didn't grow below that, and the 7 that didn't decompose (1 with graphite)."], "members": [{"member": "Pt(CH2CHCH2)2", "note": "Perhaps lower in rev-vdW-DF2, r²SCAN+rVV10 and optB88-vdW. As the precursor lands, a ligand already lets go of much of its hold on the metal, so its binding includes that, and its first barriers aren't those of the whole molecule. Whether a search finds such a form is partly chance, and can make similar precursors' binding differ by over 2 eV. The precursor's carbon has no sink in the model's main runs, so any that stays shuts the face, and limits the growth by assumption. A lack of deposition by the precursor alone, or a window's upper end, is therefore no sign that it's stable. In the other limit, if its carbon can also become graphite with no barrier, which may be too easy, the precursor alone first goes on depositing at 50 °C in rev-vdW-DF2. Only bare C atoms and chains become graphite, so any other fragments can jam the face, and delay that by over 100 K.", "rev-vdW-DF2": 323.0, "r²SCAN+rVV10": 323.0, "optB88-vdW": 323.0, "RPBE": 473.0}, {"member": "Pt(CH3)2(CO)2", "note": "With shared crowding, 473 K. The precursor's carbon has no sink in the model's main runs, so any that stays shuts the face, and limits the growth by assumption. A lack of deposition by the precursor alone, or a window's upper end, is therefore no sign that it's stable. In the other limit, if its carbon can also become graphite with no barrier, which may be too easy, the precursor alone first goes on depositing at 125 °C in rev-vdW-DF2. Only bare C atoms and chains become graphite, so any other fragments can jam the face, and delay that by over 100 K. Near or below the simulated amounts of O*, DFT's layers rebuild the face or react, so their saturation is unsure, and a real face may go on reacting.", "rev-vdW-DF2": 398.0, "r²SCAN+rVV10": 398.0, "optB88-vdW": 398.0, "RPBE": 398.0}, {"member": "Pt(CH3)2(cod)", "note": "No temperature can be given in rev-vdW-DF2, r²SCAN+rVV10, optB88-vdW and RPBE. As the precursor lands, a ligand already lets go of much of its hold on the metal, so its binding includes that, and its first barriers aren't those of the whole molecule. Whether a search finds such a form is partly chance, and can make similar precursors' binding differ by over 2 eV. The precursor's carbon has no sink in the model's main runs, so any that stays shuts the face, and limits the growth by assumption. A lack of deposition by the precursor alone, or a window's upper end, is therefore no sign that it's stable. In the other limit, if its carbon can also become graphite with no barrier, which may be too easy, the precursor alone first goes on depositing at 450 °C in rev-vdW-DF2. Only bare C atoms and chains become graphite, so any other fragments can jam the face, and delay that by over 100 K."}, {"member": "Pt(CH3)3Cp", "note": "No temperature can be given in rev-vdW-DF2, r²SCAN+rVV10 and RPBE. As the precursor lands, a ligand already lets go of much of its hold on the metal, so its binding includes that, and its first barriers aren't those of the whole molecule. Whether a search finds such a form is partly chance, and can make similar precursors' binding differ by over 2 eV. The precursor's carbon has no sink in the model's main runs, so any that stays shuts the face, and limits the growth by assumption. A lack of deposition by the precursor alone, or a window's upper end, is therefore no sign that it's stable. In the other limit, if its carbon can also become graphite with no barrier, which may be too easy, the precursor alone first goes on depositing at 425 °C in rev-vdW-DF2. Only bare C atoms and chains become graphite, so any other fragments can jam the face, and delay that by over 100 K.", "optB88-vdW": 923.0}, {"member": "Pt(MeCp)(CH3)3", "note": "No temperature can be given in rev-vdW-DF2, r²SCAN+rVV10 and RPBE. The precursor's carbon has no sink in the model's main runs, so any that stays shuts the face, and limits the growth by assumption. A lack of deposition by the precursor alone, or a window's upper end, is therefore no sign that it's stable. In the other limit, if its carbon can also become graphite with no barrier, which may be too easy, the precursor alone first goes on depositing at 425 °C in rev-vdW-DF2. Only bare C atoms and chains become graphite, so any other fragments can jam the face, and delay that by over 100 K.", "optB88-vdW": 923.0}, {"member": "Pt(PF3)4", "note": "None up to 923 K in RPBE. Perhaps lower in rev-vdW-DF2, r²SCAN+rVV10 and optB88-vdW.", "rev-vdW-DF2": 323.0, "r²SCAN+rVV10": 323.0, "optB88-vdW": 323.0}, {"member": "Pt(acac)2", "note": "No temperature can be given in rev-vdW-DF2 and RPBE. The precursor's carbon has no sink in the model's main runs, so any that stays shuts the face, and limits the growth by assumption. A lack of deposition by the precursor alone, or a window's upper end, is therefore no sign that it's stable. In the other limit, if its carbon can also become graphite with no barrier, which may be too easy, the precursor alone first goes on depositing at 175 °C in rev-vdW-DF2. Only bare C atoms and chains become graphite, so any other fragments can jam the face, and delay that by over 100 K.", "r²SCAN+rVV10": 673.0, "optB88-vdW": 598.0}], "agreement": {"all methods but RPBE": {"on_each_member's_sign": {"agree": 4, "disagree": 0}, "on_each_pair's_order": {"agree": 5, "disagree": 0, "too_close_to_tell": 1}}, "all methods": {"on_each_member's_sign": {"agree": 4, "disagree": 0}, "on_each_pair's_order": {"agree": 4, "disagree": 1, "too_close_to_tell": 1}}, "r²SCAN+rVV10 against optB88-vdW": {"on_each_member's_sign": {"agree": 4, "disagree": 0}, "on_each_pair's_order": {"agree": 5, "disagree": 0, "too_close_to_tell": 1}, "mean_difference": 18.8, "mean_absolute_difference_as_percent_of_the_mean_size": 4.6}, "rev-vdW-DF2 against optB88-vdW": {"on_each_member's_sign": {"agree": 3, "disagree": 0}, "on_each_pair's_order": {"agree": 2, "disagree": 0, "too_close_to_tell": 1}, "mean_difference": 0.0, "mean_absolute_difference_as_percent_of_the_mean_size": 0.0, "mean_absolute_difference_in_changes_between_members_as_percent_of_their_mean_size": 0.0}, "RPBE against optB88-vdW": {"on_each_member's_sign": {"agree": 2, "disagree": 0}, "on_each_pair's_order": {"agree": 0, "disagree": 1}, "mean_absolute_difference_as_percent_of_the_mean_size": 20.8, "mean_absolute_difference_in_changes_between_members_as_percent_of_their_mean_size": 200.0}}}, {"quantity": "the lowest temperature at which one dose of the precursor by itself leaves a C atom a nm² in broken ligands, in K", "methods_and_checks": ["Our own mean-field simulations of thermal ALD on one face of the film, every 25 °C from 50 to 650 °C, with rate constants from plane-wave DFT: rev-vdW-DF2's structures and vibrations, and each functional's single points. Doses are 10 Pa of the precursor for 2 s and 100 Pa of each co-reactant for 10 s. optB88-vdW is close kin to rev-vdW-DF2, and RPBE has no dispersion, which can give a molecule a false barrier to landing. The model has only the film's own surface and buries free carbon only where a quantity says so, so it can miss the decomposition that ends a real window. It assumes that by-products never return, so that an uphill cycle can run, that a dose of Si or B limits itself, and that just one layer of a compound film can react in a cycle, and mixes freely. It also assumes that H and a co-reactant's own species don't crowd the precursor's, though in DFT's layers they do. Many windows rest on that, so a note gives rev-vdW-DF2's value with shared crowding where it differs. Each cycle has its own list of steps, whose choice can change a carbon-bearing precursor's growth hundreds of times, and decide whether there is any. A full layer can jam, since a step's products need their whole size in it, which can give a false lack of growth. Growth can be very sensitive to those sizes: making one residue 7% smaller cut one cycle's a hundredfold, and giving fragments that differ only in H their own sizes, in place of one, moved some onsets by over 200 K, in several functionals alike. Growth counts as the film's where it's near its composition, the precursor doesn't go on depositing with its residues, and no one foreign solid stays favoured, with over one atom a nm² of its foreign elements on the face, through all the doses (in unlimited growth, the precursor's) of the last cycle, or of most of the last ones where they swing. One usually is after some dose, so a real film may be impure. Growth doesn't count as self-limited where a longer dose of the precursor, or of a co-reactant with Al or Zn, was found to raise the deposit steeply, to several layers. All four functionals put every checked deposition from a halide, a carbonyl or RuO4 too far uphill, by about half of its enthalpy's mean size, so a lack of growth, or etching, may be false even where they agree. This model missed our pass mark against published processes (70% of each outcome right, and temperatures within 50 K, better than guessing their median and 75% in order). So did an earlier version, whose cases guided its changes. It ran at its own doses, on flat faces, and is fitted to no case, but wasn't built blind to any. Growth counted, self-limited or not, at any temperature that the paper tried, unless one foreign solid stayed favoured. The figures are rev-vdW-DF2's. Its new cases are too few for a pass. Of 6 processes that grew the metal, it grew it in 3, but all of those are just old cases with one more dose. In 6 that grew an oxide or a nitride, it grew no metal, but nothing else either. For 7 precursors, its temperatures of decomposition were a mean 219 K from the published ones (42% of the absolute temperature; +162 K with its sign), or 120 K (23%; +40 K) if their carbon can become graphite, against 85 K for guessing their median. Many of the published ones are only upper bounds, and one is disputed. On the old cases, which are no test of the changes, it grew the metal in 19 of the 24 that did (RPBE in 4, and rev-vdW-DF2 in 2 if every adsorbate crowds every other), and wrongly in 3 of the 11 that didn't. It was off by 78 K (16%; +58 K) in 18 lowest reported temperatures of growth, against 47 K for guessing, and by 267 K (50%; +255 K) in 8 of decomposition, or 126 K (24%; +37 K) with graphite, against 86 K. Temperatures outside 50 to 650 °C count as those ends, and without graphite 9 of the 15 precursors didn't decompose below 650 °C. Most of the processes that grew the metal burn the ligands of Ru, Rh or Ir, and none confirms the model's growth from a chloride, or of a silicide or an aluminide. The model also missed our pass mark on published processes for Co, Cu, Ni, Pt, W and four nitrides, with no silicide or aluminide among them. They were listed beforehand, but the model was then changed after runs on closely related cycles, and a few weren't calculated. In rev-vdW-DF2 it grew the metal in 13 of 15 that did (7 if every adsorbate crowds every other, and 4 in RPBE), though two of those were only a Cu precursor's own decomposition. The count stayed at 13 until more of nitrogen's steps were added, which made it 14, but that came after these results had been seen, so the gain is no test. It grew the metal in just 2 of 12 more that had been set aside as poorer tests. It grew a conducting nitride in 2 of 10 that did, and only from 450 °C. Of 28 that gave an oxide, another nitride or nothing, it wrongly grew the conductor in 11 (4 with that crowding), and nothing in 14. With O₂ or O₃ as the only co-reactant, all 12 processes of Co, Cu, Ni and W really gave oxides, but it gave the metal in 7. It was off by a mean 122 K (23% of the absolute temperature; +89 K with its sign) in 11 lowest reported temperatures of growth, most of all on the nitrides, against 79 K for guessing their median. In 11 temperatures of decomposition, many only bounds and none on Cu or Ni, it was off by 264 K (51%; +264 K), or 135 K (26%; +84 K) with graphite, against 66 K. Those figures count as 650 °C the 2 that didn't grow below that, and the 7 that didn't decompose (1 with graphite)."], "members": [{"member": "Pt(CH2CHCH2)2", "note": "Perhaps lower in rev-vdW-DF2, r²SCAN+rVV10 and optB88-vdW. As the precursor lands, a ligand already lets go of much of its hold on the metal, so its binding includes that, and its first barriers aren't those of the whole molecule. Whether a search finds such a form is partly chance, and can make similar precursors' binding differ by over 2 eV. The precursor's carbon has no sink in the model's main runs, so any that stays shuts the face, and limits the growth by assumption. A lack of deposition by the precursor alone, or a window's upper end, is therefore no sign that it's stable. In the other limit, if its carbon can also become graphite with no barrier, which may be too easy, the precursor alone first goes on depositing at 50 °C in rev-vdW-DF2. Only bare C atoms and chains become graphite, so any other fragments can jam the face, and delay that by over 100 K.", "rev-vdW-DF2": 323.0, "r²SCAN+rVV10": 323.0, "optB88-vdW": 323.0, "RPBE": 348.0}, {"member": "Pt(CH3)2(CO)2", "note": "Perhaps lower in rev-vdW-DF2, r²SCAN+rVV10, optB88-vdW and RPBE. The precursor's carbon has no sink in the model's main runs, so any that stays shuts the face, and limits the growth by assumption. A lack of deposition by the precursor alone, or a window's upper end, is therefore no sign that it's stable. In the other limit, if its carbon can also become graphite with no barrier, which may be too easy, the precursor alone first goes on depositing at 125 °C in rev-vdW-DF2. Only bare C atoms and chains become graphite, so any other fragments can jam the face, and delay that by over 100 K. Near or below the simulated amounts of O*, DFT's layers rebuild the face or react, so their saturation is unsure, and a real face may go on reacting.", "rev-vdW-DF2": 323.0, "r²SCAN+rVV10": 323.0, "optB88-vdW": 323.0, "RPBE": 323.0}, {"member": "Pt(CH3)2(cod)", "note": "None up to 923 K in RPBE. Perhaps lower in rev-vdW-DF2, r²SCAN+rVV10 and optB88-vdW. As the precursor lands, a ligand already lets go of much of its hold on the metal, so its binding includes that, and its first barriers aren't those of the whole molecule. Whether a search finds such a form is partly chance, and can make similar precursors' binding differ by over 2 eV. The precursor's carbon has no sink in the model's main runs, so any that stays shuts the face, and limits the growth by assumption. A lack of deposition by the precursor alone, or a window's upper end, is therefore no sign that it's stable. In the other limit, if its carbon can also become graphite with no barrier, which may be too easy, the precursor alone first goes on depositing at 450 °C in rev-vdW-DF2. Only bare C atoms and chains become graphite, so any other fragments can jam the face, and delay that by over 100 K.", "rev-vdW-DF2": 323.0, "r²SCAN+rVV10": 323.0, "optB88-vdW": 323.0}, {"member": "Pt(CH3)3Cp", "note": "None up to 923 K in RPBE. Perhaps lower in rev-vdW-DF2, r²SCAN+rVV10 and optB88-vdW. As the precursor lands, a ligand already lets go of much of its hold on the metal, so its binding includes that, and its first barriers aren't those of the whole molecule. Whether a search finds such a form is partly chance, and can make similar precursors' binding differ by over 2 eV. The precursor's carbon has no sink in the model's main runs, so any that stays shuts the face, and limits the growth by assumption. A lack of deposition by the precursor alone, or a window's upper end, is therefore no sign that it's stable. In the other limit, if its carbon can also become graphite with no barrier, which may be too easy, the precursor alone first goes on depositing at 425 °C in rev-vdW-DF2. Only bare C atoms and chains become graphite, so any other fragments can jam the face, and delay that by over 100 K.", "rev-vdW-DF2": 323.0, "r²SCAN+rVV10": 323.0, "optB88-vdW": 323.0}, {"member": "Pt(MeCp)(CH3)3", "note": "None up to 923 K in RPBE. Perhaps lower in rev-vdW-DF2, r²SCAN+rVV10 and optB88-vdW. The precursor's carbon has no sink in the model's main runs, so any that stays shuts the face, and limits the growth by assumption. A lack of deposition by the precursor alone, or a window's upper end, is therefore no sign that it's stable. In the other limit, if its carbon can also become graphite with no barrier, which may be too easy, the precursor alone first goes on depositing at 425 °C in rev-vdW-DF2. Only bare C atoms and chains become graphite, so any other fragments can jam the face, and delay that by over 100 K.", "rev-vdW-DF2": 323.0, "r²SCAN+rVV10": 323.0, "optB88-vdW": 323.0}, {"member": "Pt(acac)2", "note": "None up to 923 K in RPBE. Perhaps lower in rev-vdW-DF2, r²SCAN+rVV10 and optB88-vdW. The precursor's carbon has no sink in the model's main runs, so any that stays shuts the face, and limits the growth by assumption. A lack of deposition by the precursor alone, or a window's upper end, is therefore no sign that it's stable. In the other limit, if its carbon can also become graphite with no barrier, which may be too easy, the precursor alone first goes on depositing at 175 °C in rev-vdW-DF2. Only bare C atoms and chains become graphite, so any other fragments can jam the face, and delay that by over 100 K.", "rev-vdW-DF2": 323.0, "r²SCAN+rVV10": 323.0, "optB88-vdW": 323.0}], "agreement": {"all methods but RPBE": {"on_each_member's_sign": {"agree": 6, "disagree": 0}, "on_each_pair's_order": {"agree": 0, "disagree": 0, "too_close_to_tell": 15}}, "all methods": {"on_each_member's_sign": {"agree": 6, "disagree": 0}, "on_each_pair's_order": {"agree": 0, "disagree": 0, "too_close_to_tell": 15}}, "r²SCAN+rVV10 against rev-vdW-DF2": {"on_each_member's_sign": {"agree": 6, "disagree": 0}, "on_each_pair's_order": {"agree": 0, "disagree": 0, "too_close_to_tell": 15}, "mean_difference": 0.0, "mean_absolute_difference_as_percent_of_the_mean_size": 0.0, "mean_absolute_difference_in_changes_between_members_as_percent_of_their_mean_size": null}, "optB88-vdW against rev-vdW-DF2": {"on_each_member's_sign": {"agree": 6, "disagree": 0}, "on_each_pair's_order": {"agree": 0, "disagree": 0, "too_close_to_tell": 15}, "mean_difference": 0.0, "mean_absolute_difference_as_percent_of_the_mean_size": 0.0, "mean_absolute_difference_in_changes_between_members_as_percent_of_their_mean_size": null}, "RPBE against rev-vdW-DF2": {"on_each_member's_sign": {"agree": 2, "disagree": 0}, "on_each_pair's_order": {"agree": 0, "disagree": 0, "too_close_to_tell": 1}, "mean_difference": 12.5, "mean_absolute_difference_as_percent_of_the_mean_size": 3.9, "mean_absolute_difference_in_changes_between_members_as_percent_of_their_mean_size": null}}}, {"quantity": "the lowest temperature at which the precursor by itself goes on depositing if its carbon can also become graphite with no barrier, in K", "methods_and_checks": ["Our own mean-field simulations of thermal ALD on one face of the film, every 25 °C from 50 to 650 °C, with rate constants from plane-wave DFT: rev-vdW-DF2's structures and vibrations, and each functional's single points. Doses are 10 Pa of the precursor for 2 s and 100 Pa of each co-reactant for 10 s. optB88-vdW is close kin to rev-vdW-DF2, and RPBE has no dispersion, which can give a molecule a false barrier to landing. The model has only the film's own surface and buries free carbon only where a quantity says so, so it can miss the decomposition that ends a real window. It assumes that by-products never return, so that an uphill cycle can run, that a dose of Si or B limits itself, and that just one layer of a compound film can react in a cycle, and mixes freely. It also assumes that H and a co-reactant's own species don't crowd the precursor's, though in DFT's layers they do. Many windows rest on that, so a note gives rev-vdW-DF2's value with shared crowding where it differs. Each cycle has its own list of steps, whose choice can change a carbon-bearing precursor's growth hundreds of times, and decide whether there is any. A full layer can jam, since a step's products need their whole size in it, which can give a false lack of growth. Growth can be very sensitive to those sizes: making one residue 7% smaller cut one cycle's a hundredfold, and giving fragments that differ only in H their own sizes, in place of one, moved some onsets by over 200 K, in several functionals alike. Growth counts as the film's where it's near its composition, the precursor doesn't go on depositing with its residues, and no one foreign solid stays favoured, with over one atom a nm² of its foreign elements on the face, through all the doses (in unlimited growth, the precursor's) of the last cycle, or of most of the last ones where they swing. One usually is after some dose, so a real film may be impure. Growth doesn't count as self-limited where a longer dose of the precursor, or of a co-reactant with Al or Zn, was found to raise the deposit steeply, to several layers. All four functionals put every checked deposition from a halide, a carbonyl or RuO4 too far uphill, by about half of its enthalpy's mean size, so a lack of growth, or etching, may be false even where they agree. This model missed our pass mark against published processes (70% of each outcome right, and temperatures within 50 K, better than guessing their median and 75% in order). So did an earlier version, whose cases guided its changes. It ran at its own doses, on flat faces, and is fitted to no case, but wasn't built blind to any. Growth counted, self-limited or not, at any temperature that the paper tried, unless one foreign solid stayed favoured. The figures are rev-vdW-DF2's. Its new cases are too few for a pass. Of 6 processes that grew the metal, it grew it in 3, but all of those are just old cases with one more dose. In 6 that grew an oxide or a nitride, it grew no metal, but nothing else either. For 7 precursors, its temperatures of decomposition were a mean 219 K from the published ones (42% of the absolute temperature; +162 K with its sign), or 120 K (23%; +40 K) if their carbon can become graphite, against 85 K for guessing their median. Many of the published ones are only upper bounds, and one is disputed. On the old cases, which are no test of the changes, it grew the metal in 19 of the 24 that did (RPBE in 4, and rev-vdW-DF2 in 2 if every adsorbate crowds every other), and wrongly in 3 of the 11 that didn't. It was off by 78 K (16%; +58 K) in 18 lowest reported temperatures of growth, against 47 K for guessing, and by 267 K (50%; +255 K) in 8 of decomposition, or 126 K (24%; +37 K) with graphite, against 86 K. Temperatures outside 50 to 650 °C count as those ends, and without graphite 9 of the 15 precursors didn't decompose below 650 °C. Most of the processes that grew the metal burn the ligands of Ru, Rh or Ir, and none confirms the model's growth from a chloride, or of a silicide or an aluminide. The model also missed our pass mark on published processes for Co, Cu, Ni, Pt, W and four nitrides, with no silicide or aluminide among them. They were listed beforehand, but the model was then changed after runs on closely related cycles, and a few weren't calculated. In rev-vdW-DF2 it grew the metal in 13 of 15 that did (7 if every adsorbate crowds every other, and 4 in RPBE), though two of those were only a Cu precursor's own decomposition. The count stayed at 13 until more of nitrogen's steps were added, which made it 14, but that came after these results had been seen, so the gain is no test. It grew the metal in just 2 of 12 more that had been set aside as poorer tests. It grew a conducting nitride in 2 of 10 that did, and only from 450 °C. Of 28 that gave an oxide, another nitride or nothing, it wrongly grew the conductor in 11 (4 with that crowding), and nothing in 14. With O₂ or O₃ as the only co-reactant, all 12 processes of Co, Cu, Ni and W really gave oxides, but it gave the metal in 7. It was off by a mean 122 K (23% of the absolute temperature; +89 K with its sign) in 11 lowest reported temperatures of growth, most of all on the nitrides, against 79 K for guessing their median. In 11 temperatures of decomposition, many only bounds and none on Cu or Ni, it was off by 264 K (51%; +264 K), or 135 K (26%; +84 K) with graphite, against 66 K. Those figures count as 650 °C the 2 that didn't grow below that, and the 7 that didn't decompose (1 with graphite)."], "members": [{"member": "Pt(CH2CHCH2)2", "note": "Perhaps lower in rev-vdW-DF2, r²SCAN+rVV10 and optB88-vdW. As the precursor lands, a ligand already lets go of much of its hold on the metal, so its binding includes that, and its first barriers aren't those of the whole molecule. Whether a search finds such a form is partly chance, and can make similar precursors' binding differ by over 2 eV. The precursor's carbon has no sink in the model's main runs, so any that stays shuts the face, and limits the growth by assumption. A lack of deposition by the precursor alone, or a window's upper end, is therefore no sign that it's stable. In the other limit, if its carbon can also become graphite with no barrier, which may be too easy, the precursor alone first goes on depositing at 50 °C in rev-vdW-DF2. Only bare C atoms and chains become graphite, so any other fragments can jam the face, and delay that by over 100 K.", "rev-vdW-DF2": 323.0, "r²SCAN+rVV10": 323.0, "optB88-vdW": 323.0, "RPBE": 473.0}, {"member": "Pt(CH3)2(CO)2", "note": "With shared crowding, 473 K. The precursor's carbon has no sink in the model's main runs, so any that stays shuts the face, and limits the growth by assumption. A lack of deposition by the precursor alone, or a window's upper end, is therefore no sign that it's stable. In the other limit, if its carbon can also become graphite with no barrier, which may be too easy, the precursor alone first goes on depositing at 125 °C in rev-vdW-DF2. Only bare C atoms and chains become graphite, so any other fragments can jam the face, and delay that by over 100 K. Near or below the simulated amounts of O*, DFT's layers rebuild the face or react, so their saturation is unsure, and a real face may go on reacting.", "rev-vdW-DF2": 398.0, "r²SCAN+rVV10": 398.0, "optB88-vdW": 398.0, "RPBE": 398.0}, {"member": "Pt(CH3)2(cod)", "note": "No temperature can be given in RPBE. With shared crowding, 673 K. As the precursor lands, a ligand already lets go of much of its hold on the metal, so its binding includes that, and its first barriers aren't those of the whole molecule. Whether a search finds such a form is partly chance, and can make similar precursors' binding differ by over 2 eV. The precursor's carbon has no sink in the model's main runs, so any that stays shuts the face, and limits the growth by assumption. A lack of deposition by the precursor alone, or a window's upper end, is therefore no sign that it's stable. In the other limit, if its carbon can also become graphite with no barrier, which may be too easy, the precursor alone first goes on depositing at 450 °C in rev-vdW-DF2. Only bare C atoms and chains become graphite, so any other fragments can jam the face, and delay that by over 100 K.", "rev-vdW-DF2": 723.0, "r²SCAN+rVV10": 773.0, "optB88-vdW": 673.0}, {"member": "Pt(CH3)3Cp", "note": "No temperature can be given in RPBE. With shared crowding, 723 K. As the precursor lands, a ligand already lets go of much of its hold on the metal, so its binding includes that, and its first barriers aren't those of the whole molecule. Whether a search finds such a form is partly chance, and can make similar precursors' binding differ by over 2 eV. The precursor's carbon has no sink in the model's main runs, so any that stays shuts the face, and limits the growth by assumption. A lack of deposition by the precursor alone, or a window's upper end, is therefore no sign that it's stable. In the other limit, if its carbon can also become graphite with no barrier, which may be too easy, the precursor alone first goes on depositing at 425 °C in rev-vdW-DF2. Only bare C atoms and chains become graphite, so any other fragments can jam the face, and delay that by over 100 K.", "rev-vdW-DF2": 698.0, "r²SCAN+rVV10": 773.0, "optB88-vdW": 698.0}, {"member": "Pt(MeCp)(CH3)3", "note": "No temperature can be given in RPBE. With shared crowding, 673 K. The precursor's carbon has no sink in the model's main runs, so any that stays shuts the face, and limits the growth by assumption. A lack of deposition by the precursor alone, or a window's upper end, is therefore no sign that it's stable. In the other limit, if its carbon can also become graphite with no barrier, which may be too easy, the precursor alone first goes on depositing at 425 °C in rev-vdW-DF2. Only bare C atoms and chains become graphite, so any other fragments can jam the face, and delay that by over 100 K.", "rev-vdW-DF2": 698.0, "r²SCAN+rVV10": 748.0, "optB88-vdW": 498.0}, {"member": "Pt(acac)2", "note": "No temperature can be given in RPBE. With shared crowding, 473 K. The precursor's carbon has no sink in the model's main runs, so any that stays shuts the face, and limits the growth by assumption. A lack of deposition by the precursor alone, or a window's upper end, is therefore no sign that it's stable. In the other limit, if its carbon can also become graphite with no barrier, which may be too easy, the precursor alone first goes on depositing at 175 °C in rev-vdW-DF2. Only bare C atoms and chains become graphite, so any other fragments can jam the face, and delay that by over 100 K.", "rev-vdW-DF2": 448.0, "r²SCAN+rVV10": 423.0, "optB88-vdW": 473.0}], "agreement": {"all methods but RPBE": {"on_each_member's_sign": {"agree": 6, "disagree": 0}, "on_each_pair's_order": {"agree": 10, "disagree": 0, "too_close_to_tell": 5}}, "all methods": {"on_each_member's_sign": {"agree": 6, "disagree": 0}, "on_each_pair's_order": {"agree": 9, "disagree": 1, "too_close_to_tell": 5}}, "r²SCAN+rVV10 against rev-vdW-DF2": {"on_each_member's_sign": {"agree": 6, "disagree": 0}, "on_each_pair's_order": {"agree": 11, "disagree": 0, "too_close_to_tell": 4}, "mean_absolute_difference_as_percent_of_the_mean_size": 6.1, "mean_absolute_difference_in_changes_between_members_as_percent_of_their_mean_size": 22.2}, "optB88-vdW against rev-vdW-DF2": {"on_each_member's_sign": {"agree": 6, "disagree": 0}, "on_each_pair's_order": {"agree": 11, "disagree": 0, "too_close_to_tell": 4}, "mean_difference": -37.5, "mean_absolute_difference_as_percent_of_the_mean_size": 8.4, "mean_absolute_difference_in_changes_between_members_as_percent_of_their_mean_size": 40.5}, "RPBE against rev-vdW-DF2": {"on_each_member's_sign": {"agree": 2, "disagree": 0}, "on_each_pair's_order": {"agree": 0, "disagree": 1}, "mean_absolute_difference_as_percent_of_the_mean_size": 20.8, "mean_absolute_difference_in_changes_between_members_as_percent_of_their_mean_size": 200.0}}}, {"quantity": "the width of the film's window of self-limited growth up to 400 °C, in K (25 for each temperature in it)", "methods_and_checks": ["Our own mean-field simulations of thermal ALD on one face of the film, every 25 °C from 50 to 650 °C, with rate constants from plane-wave DFT: rev-vdW-DF2's structures and vibrations, and each functional's single points. Doses are 10 Pa of the precursor for 2 s and 100 Pa of each co-reactant for 10 s. optB88-vdW is close kin to rev-vdW-DF2, and RPBE has no dispersion, which can give a molecule a false barrier to landing. The model has only the film's own surface and buries free carbon only where a quantity says so, so it can miss the decomposition that ends a real window. It assumes that by-products never return, so that an uphill cycle can run, that a dose of Si or B limits itself, and that just one layer of a compound film can react in a cycle, and mixes freely. It also assumes that H and a co-reactant's own species don't crowd the precursor's, though in DFT's layers they do. Many windows rest on that, so a note gives rev-vdW-DF2's value with shared crowding where it differs. Each cycle has its own list of steps, whose choice can change a carbon-bearing precursor's growth hundreds of times, and decide whether there is any. A full layer can jam, since a step's products need their whole size in it, which can give a false lack of growth. Growth can be very sensitive to those sizes: making one residue 7% smaller cut one cycle's a hundredfold, and giving fragments that differ only in H their own sizes, in place of one, moved some onsets by over 200 K, in several functionals alike. Growth counts as the film's where it's near its composition, the precursor doesn't go on depositing with its residues, and no one foreign solid stays favoured, with over one atom a nm² of its foreign elements on the face, through all the doses (in unlimited growth, the precursor's) of the last cycle, or of most of the last ones where they swing. One usually is after some dose, so a real film may be impure. Growth doesn't count as self-limited where a longer dose of the precursor, or of a co-reactant with Al or Zn, was found to raise the deposit steeply, to several layers. All four functionals put every checked deposition from a halide, a carbonyl or RuO4 too far uphill, by about half of its enthalpy's mean size, so a lack of growth, or etching, may be false even where they agree. This model missed our pass mark against published processes (70% of each outcome right, and temperatures within 50 K, better than guessing their median and 75% in order). So did an earlier version, whose cases guided its changes. It ran at its own doses, on flat faces, and is fitted to no case, but wasn't built blind to any. Growth counted, self-limited or not, at any temperature that the paper tried, unless one foreign solid stayed favoured. The figures are rev-vdW-DF2's. Its new cases are too few for a pass. Of 6 processes that grew the metal, it grew it in 3, but all of those are just old cases with one more dose. In 6 that grew an oxide or a nitride, it grew no metal, but nothing else either. For 7 precursors, its temperatures of decomposition were a mean 219 K from the published ones (42% of the absolute temperature; +162 K with its sign), or 120 K (23%; +40 K) if their carbon can become graphite, against 85 K for guessing their median. Many of the published ones are only upper bounds, and one is disputed. On the old cases, which are no test of the changes, it grew the metal in 19 of the 24 that did (RPBE in 4, and rev-vdW-DF2 in 2 if every adsorbate crowds every other), and wrongly in 3 of the 11 that didn't. It was off by 78 K (16%; +58 K) in 18 lowest reported temperatures of growth, against 47 K for guessing, and by 267 K (50%; +255 K) in 8 of decomposition, or 126 K (24%; +37 K) with graphite, against 86 K. Temperatures outside 50 to 650 °C count as those ends, and without graphite 9 of the 15 precursors didn't decompose below 650 °C. Most of the processes that grew the metal burn the ligands of Ru, Rh or Ir, and none confirms the model's growth from a chloride, or of a silicide or an aluminide. The model also missed our pass mark on published processes for Co, Cu, Ni, Pt, W and four nitrides, with no silicide or aluminide among them. They were listed beforehand, but the model was then changed after runs on closely related cycles, and a few weren't calculated. In rev-vdW-DF2 it grew the metal in 13 of 15 that did (7 if every adsorbate crowds every other, and 4 in RPBE), though two of those were only a Cu precursor's own decomposition. The count stayed at 13 until more of nitrogen's steps were added, which made it 14, but that came after these results had been seen, so the gain is no test. It grew the metal in just 2 of 12 more that had been set aside as poorer tests. It grew a conducting nitride in 2 of 10 that did, and only from 450 °C. Of 28 that gave an oxide, another nitride or nothing, it wrongly grew the conductor in 11 (4 with that crowding), and nothing in 14. With O₂ or O₃ as the only co-reactant, all 12 processes of Co, Cu, Ni and W really gave oxides, but it gave the metal in 7. It was off by a mean 122 K (23% of the absolute temperature; +89 K with its sign) in 11 lowest reported temperatures of growth, most of all on the nitrides, against 79 K for guessing their median. In 11 temperatures of decomposition, many only bounds and none on Cu or Ni, it was off by 264 K (51%; +264 K), or 135 K (26%; +84 K) with graphite, against 66 K. Those figures count as 650 °C the 2 that didn't grow below that, and the 7 that didn't decompose (1 with graphite)."], "members": [{"member": "Pt(CH2CHCH2)2", "note": "With shared crowding, 25 K. The precursor's own deposition leaves 50 K of rev-vdW-DF2's window if its carbon can also become graphite with no barrier. At 300 °C rev-vdW-DF2 favours solid C after Pt(CH2CHCH2)2, by 1.39 eV an atom; and PtO2 after O3, by 0.67 eV an atom. The model keeps such atoms on top, for another dose to remove, so a real film may be less pure, or that solid. As the precursor lands, a ligand already lets go of much of its hold on the metal, so its binding includes that, and its first barriers aren't those of the whole molecule. Whether a search finds such a form is partly chance, and can make similar precursors' binding differ by over 2 eV. The precursor's carbon has no sink in the model's main runs, so any that stays shuts the face, and limits the growth by assumption. A lack of deposition by the precursor alone, or a window's upper end, is therefore no sign that it's stable. In the other limit, if its carbon can also become graphite with no barrier, which may be too easy, the precursor alone first goes on depositing at 50 °C in rev-vdW-DF2. Only bare C atoms and chains become graphite, so any other fragments can jam the face, and delay that by over 100 K. PtO2 leaves as fast as its vapour pressure in the model allows at 425 to 650 °C in rev-vdW-DF2; 625 to 650 °C in r²SCAN+rVV10; 450 to 650 °C in optB88-vdW; 75 to 300 °C in RPBE. That rate is an upper bound, and the pressure can be several powers of ten off, so any etching, onset or end of growth there is unsure. Growth counts as self-limited at 250 to 325 °C in rev-vdW-DF2; 300 to 400 °C in r²SCAN+rVV10; 275 °C in optB88-vdW, though it's unlimited at a lower temperature. Only thresholds tell the two apart, so it may still rise in step with the dose. At 225 °C in optB88-vdW the cycles don't settle, but swing, and their mean is given. Such swings need the model's uniform layer, and may not be real. Up to 400 °C the film is etched as PtO2 in only some functionals (125 to 400 °C in RPBE), so that may be their error. At 125 °C that gas's vapour pressure is about 1e-23 Pa in rev-vdW-DF2, 1e-33 Pa in r²SCAN+rVV10, 1e-24 Pa in optB88-vdW and 1e-4 Pa in RPBE.", "r²SCAN+rVV10": 125.0}, {"member": "Pt(CH3)2(CO)2", "note": "At 100 °C rev-vdW-DF2 favours solid C after Pt(CH3)2(CO)2, by 1.50 eV an atom; and PtO2 after O3, by 0.88 eV an atom. The model keeps such atoms on top, for another dose to remove, so a real film may be less pure, or that solid. The precursor's carbon has no sink in the model's main runs, so any that stays shuts the face, and limits the growth by assumption. A lack of deposition by the precursor alone, or a window's upper end, is therefore no sign that it's stable. In the other limit, if its carbon can also become graphite with no barrier, which may be too easy, the precursor alone first goes on depositing at 125 °C in rev-vdW-DF2. Only bare C atoms and chains become graphite, so any other fragments can jam the face, and delay that by over 100 K. PtO2 leaves as fast as its vapour pressure in the model allows at 425 to 650 °C in rev-vdW-DF2; 625 to 650 °C in r²SCAN+rVV10; 450 to 650 °C in optB88-vdW; 75 to 300 °C in RPBE. That rate is an upper bound, and the pressure can be several powers of ten off, so any etching, onset or end of growth there is unsure. Growth counts as self-limited at 175 °C in r²SCAN+rVV10, though it's unlimited at a lower temperature. Only thresholds tell the two apart, so it may still rise in step with the dose. Up to 400 °C the film is etched as PtO2 in only some functionals (125 to 400 °C in RPBE), so that may be their error. At 125 °C that gas's vapour pressure is about 1e-23 Pa in rev-vdW-DF2, 1e-33 Pa in r²SCAN+rVV10, 1e-24 Pa in optB88-vdW and 1e-4 Pa in RPBE. Near or below the simulated amounts of O*, DFT's layers rebuild the face or react, so their saturation is unsure, and a real face may go on reacting.", "rev-vdW-DF2": 125.0, "r²SCAN+rVV10": 100.0, "RPBE": 0.0}, {"member": "Pt(CH3)2(cod)", "note": "With shared crowding, 225 K. At 300 °C rev-vdW-DF2 favours solid C after Pt(CH3)2(cod), by 1.09 eV an atom; and PtO2 after O3, by 0.67 eV an atom. The model keeps such atoms on top, for another dose to remove, so a real film may be less pure, or that solid. As the precursor lands, a ligand already lets go of much of its hold on the metal, so its binding includes that, and its first barriers aren't those of the whole molecule. Whether a search finds such a form is partly chance, and can make similar precursors' binding differ by over 2 eV. The precursor's carbon has no sink in the model's main runs, so any that stays shuts the face, and limits the growth by assumption. A lack of deposition by the precursor alone, or a window's upper end, is therefore no sign that it's stable. In the other limit, if its carbon can also become graphite with no barrier, which may be too easy, the precursor alone first goes on depositing at 450 °C in rev-vdW-DF2. Only bare C atoms and chains become graphite, so any other fragments can jam the face, and delay that by over 100 K. PtO2 leaves as fast as its vapour pressure in the model allows at 425 to 650 °C in rev-vdW-DF2; 625 to 650 °C in r²SCAN+rVV10; 450 to 650 °C in optB88-vdW; 75 to 300 °C in RPBE. That rate is an upper bound, and the pressure can be several powers of ten off, so any etching, onset or end of growth there is unsure. Up to 400 °C the film is etched as PtO2 in only some functionals (100 to 400 °C in RPBE), so that may be their error. At 100 °C that gas's vapour pressure is about 1e-25 Pa in rev-vdW-DF2, 1e-36 Pa in r²SCAN+rVV10, 1e-27 Pa in optB88-vdW and 1e-5 Pa in RPBE.", "rev-vdW-DF2": 250.0, "r²SCAN+rVV10": 275.0, "optB88-vdW": 250.0, "RPBE": 0.0}, {"member": "Pt(CH3)3Cp", "note": "With shared crowding, 325 K. At 250 °C rev-vdW-DF2 favours solid C after Pt(CH3)3Cp, by 0.96 eV an atom; and PtO2 after O3, by 0.72 eV an atom. The model keeps such atoms on top, for another dose to remove, so a real film may be less pure, or that solid. As the precursor lands, a ligand already lets go of much of its hold on the metal, so its binding includes that, and its first barriers aren't those of the whole molecule. Whether a search finds such a form is partly chance, and can make similar precursors' binding differ by over 2 eV. The precursor's carbon has no sink in the model's main runs, so any that stays shuts the face, and limits the growth by assumption. A lack of deposition by the precursor alone, or a window's upper end, is therefore no sign that it's stable. In the other limit, if its carbon can also become graphite with no barrier, which may be too easy, the precursor alone first goes on depositing at 425 °C in rev-vdW-DF2. Only bare C atoms and chains become graphite, so any other fragments can jam the face, and delay that by over 100 K. PtO2 leaves as fast as its vapour pressure in the model allows at 425 to 650 °C in rev-vdW-DF2; 625 to 650 °C in r²SCAN+rVV10; 450 to 650 °C in optB88-vdW; 75 to 300 °C in RPBE. That rate is an upper bound, and the pressure can be several powers of ten off, so any etching, onset or end of growth there is unsure. Up to 400 °C the film is etched as PtO2 in only some functionals (100 to 400 °C in RPBE), so that may be their error. At 100 °C that gas's vapour pressure is about 1e-25 Pa in rev-vdW-DF2, 1e-36 Pa in r²SCAN+rVV10, 1e-27 Pa in optB88-vdW and 1e-5 Pa in RPBE.", "rev-vdW-DF2": 350.0, "r²SCAN+rVV10": 350.0, "optB88-vdW": 300.0, "RPBE": 0.0}, {"member": "Pt(MeCp)(CH3)3", "note": "At 225 °C rev-vdW-DF2 favours solid C after Pt(MeCp)(CH3)3, by 1.00 eV an atom; and PtO2 after O3, by 0.75 eV an atom. The model keeps such atoms on top, for another dose to remove, so a real film may be less pure, or that solid. The precursor's carbon has no sink in the model's main runs, so any that stays shuts the face, and limits the growth by assumption. A lack of deposition by the precursor alone, or a window's upper end, is therefore no sign that it's stable. In the other limit, if its carbon can also become graphite with no barrier, which may be too easy, the precursor alone first goes on depositing at 425 °C in rev-vdW-DF2. Only bare C atoms and chains become graphite, so any other fragments can jam the face, and delay that by over 100 K. PtO2 leaves as fast as its vapour pressure in the model allows at 425 to 650 °C in rev-vdW-DF2; 625 to 650 °C in r²SCAN+rVV10; 450 to 650 °C in optB88-vdW; 75 to 300 °C in RPBE. That rate is an upper bound, and the pressure can be several powers of ten off, so any etching, onset or end of growth there is unsure. Up to 400 °C the film is etched as PtO2 in only some functionals (100 to 400 °C in RPBE), so that may be their error. At 100 °C that gas's vapour pressure is about 1e-25 Pa in rev-vdW-DF2, 1e-36 Pa in r²SCAN+rVV10, 1e-27 Pa in optB88-vdW and 1e-5 Pa in RPBE.", "rev-vdW-DF2": 375.0, "r²SCAN+rVV10": 350.0, "optB88-vdW": 350.0, "RPBE": 0.0}, {"member": "Pt(PF3)4", "note": "At 50 °C rev-vdW-DF2 favours solid PtO2 after O3, by 0.94 eV an atom. The model keeps such atoms on top, for another dose to remove, so a real film may be less pure, or that solid. PtO2 leaves as fast as its vapour pressure in the model allows at 425 to 650 °C in rev-vdW-DF2; 625 to 650 °C in r²SCAN+rVV10; 450 to 650 °C in optB88-vdW; 75 to 300 °C in RPBE. That rate is an upper bound, and the pressure can be several powers of ten off, so any etching, onset or end of growth there is unsure. Up to 400 °C the film is etched as PtO2 in only some functionals (100 to 400 °C in RPBE), so that may be their error. At 100 °C that gas's vapour pressure is about 1e-25 Pa in rev-vdW-DF2, 1e-36 Pa in r²SCAN+rVV10, 1e-27 Pa in optB88-vdW and 1e-5 Pa in RPBE. Near or below the simulated amounts of O*, DFT's layers rebuild the face or react, so their saturation is unsure, and a real face may go on reacting.", "optB88-vdW": 0.0, "RPBE": 0.0}, {"member": "Pt(acac)2", "note": "With shared crowding, 325 K. The precursor's own deposition leaves 125 K of rev-vdW-DF2's window if its carbon can also become graphite with no barrier. At 225 °C rev-vdW-DF2 favours solid C after Pt(acac)2, by 0.98 eV an atom; and PtO2 after O3, by 0.75 eV an atom. The model keeps such atoms on top, for another dose to remove, so a real film may be less pure, or that solid. The precursor's carbon has no sink in the model's main runs, so any that stays shuts the face, and limits the growth by assumption. A lack of deposition by the precursor alone, or a window's upper end, is therefore no sign that it's stable. In the other limit, if its carbon can also become graphite with no barrier, which may be too easy, the precursor alone first goes on depositing at 175 °C in rev-vdW-DF2. Only bare C atoms and chains become graphite, so any other fragments can jam the face, and delay that by over 100 K. PtO2 leaves as fast as its vapour pressure in the model allows at 425 to 650 °C in rev-vdW-DF2; 625 to 650 °C in r²SCAN+rVV10; 450 to 650 °C in optB88-vdW; 75 to 300 °C in RPBE. That rate is an upper bound, and the pressure can be several powers of ten off, so any etching, onset or end of growth there is unsure. Up to 400 °C the film is etched as PtO2 in only some functionals (100 to 400 °C in RPBE), so that may be their error. At 100 °C that gas's vapour pressure is about 1e-25 Pa in rev-vdW-DF2, 1e-36 Pa in r²SCAN+rVV10, 1e-27 Pa in optB88-vdW and 1e-5 Pa in RPBE.", "rev-vdW-DF2": 375.0, "r²SCAN+rVV10": 375.0, "optB88-vdW": 300.0, "RPBE": 0.0}]}]}